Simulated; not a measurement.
{"material": "Fd-3m Si(100) on P4₃2₁2 ZnP₂(001)", "family": "junctions of semiconductors and insulators", "design": {"substrate": "ZnP2", "film": "Si", "fit": 1}, "method": "One abrupt interface between two stoichiometric slabs in vacuum, at 0 K, with the film strained to the substrate. Indices are on the axes of each space group's standard setting. Each crystal was relaxed beforehand in r²SCAN+rVV10 in VASP. The learned potential PET-MAD ranked its faces and endings, and with D3 chose the arrangement, and but for magnetic metals and some other magnets set the film's thinning and inner displacements and each slab's far face, which DFT holds as they are. r²SCAN+rVV10 in our DFT code (PAW, 480 eV, dipole correction) relaxed up to 6 Å on each side of the interface, and the same atoms of each slab alone, for up to three pairs of endings. The values are those of the pair with the highest work of separation less the cost of its two cuts, which is the potential's less what the bare slabs gain in DFT. Band edges are those of the unstrained bulk crystals in HSE06, plus any spin–orbit shift from r²SCAN in VASP, lined up by the atoms' potentials in each slab's middle, and followed to the interface along any field there.", "check_against_measurements": {"summary": "The valence offsets were compared with published measurements on 103 pairs, whatever face was measured, and the conduction offsets on 40, many of them derived from measured gaps. They were 0.91 and 0.93 eV off (root mean square). Half of the valence offsets were within 0.38 eV, but 19 missed by over 1 eV, and the worst by 3.9 eV. Sorted afterwards, those with a face that is said to be made neutral by a partly filled plane, or with a warning of a field, did no better than predicting no change, and those with a gap of over 6 eV were about 1.2 eV off. The work and the dipole are unchecked. About a fifth of the library was added after this comparison: most of its magnets, ordered alloys and semimetals, every crystal of over 24 atoms, and those with Pr, Nd or a noble gas.", "properties": {"valence offset": {"bar": "missed, with a mean error in a change of 0.92 eV, against a bar of 0.35 and 1.76 for predicting no change", "least_change_taken_as_resolved": "0.95 eV"}, "conduction offset": {"bar": "missed, with a mean error in a change of 0.70 eV, against a bar of 0.35 and 1.42 for predicting no change", "least_change_taken_as_resolved": "0.95 eV"}}}, "known_limit": "Our DFT code often warns that a k-mesh, which is shifted off Γ, lacks the crystal's symmetry. For 107 bulk crystals with that warning, the HSE06 gaps were within 0.1 eV of VASP's. Its effect on the slabs is untested.", "warnings": ["Nothing tests how far the two crystals would react in time, or whether this interface could be grown. Other faces, endings or oxygen contents can give very different values."], "substrate": {"formula": "ZnP2", "space_group": "P4_32_12", "lattice_lengths_A": [5.037, 5.037, 18.366], "face": "(001)", "cells_in_the_ending": 1, "outer_planes_before_relaxing": "ZnP, P₂ at 1.4 Å, ZnP at 2.7 Å", "on_the_relaxed_bare_face": "each element's outermost atom lies at a depth of 0.0 Å for P and 0.4 Å for Zn", "hse06_gap_eV": 2.12, "r2scan_rvv10_gap_without_spin_orbit_coupling_eV": 1.59, "spin_orbit_coupling_included": true, "bare_ionisation_energy_eV": 5.39, "bare_electron_affinity_eV": 3.26}, "film": {"formula": "Si", "space_group": "Fd-3m", "lattice_lengths_A": [5.431, 5.431, 5.431], "face": "(100)", "cells_in_the_ending": 1, "outer_planes_before_relaxing": "Si, Si at 1.4 Å, Si at 2.7 Å", "note": "The lattice lengths are the unstrained crystal's, and the bare levels the strained film's.", "hse06_gap_eV": 1.12, "r2scan_rvv10_gap_without_spin_orbit_coupling_eV": 0.72, "spin_orbit_coupling_included": false, "bare_ionisation_energy_eV": 5.12, "bare_electron_affinity_eV": 4.0}, "fit": "9 cells of Si(100) on 5 of ZnP₂(001), with [011] along [120], in 126.8 Å² and 291 atoms; the film is strained by −2.2% and −2.2% in the plane and +2.0% along its normal", "values": {"valence_offset_eV": 0.95, "conduction_offset_eV": -0.06, "work_of_separation_J_per_m2": 1.45, "shortest_distance_across_A": 2.3, "interface_dipole_eV": 0.68, "alignment": "between types I and II, as the two conduction edges are nearly level"}, "standard_errors": {}, "definitions": {"valence_offset_eV": "The film's valence edge less the substrate's.", "conduction_offset_eV": "The film's conduction edge less the substrate's.", "work_of_separation_J_per_m2": "The energy to part the interface into two relaxed slabs, with the film still strained.", "shortest_distance_across_A": "The shortest distance between an atom of the substrate and one of the film.", "interface_dipole_eV": "How far joining raises the film's levels against the substrate's, from where a common vacuum level puts them."}, "search": ["the learned potential PET-MAD, with D3's dispersion, relaxed 32 placings, and has a work of separation of 1.54 J/m² for this one", "ZnP₂ ends, before relaxing and in one cell of its face, in ZnP, P₂ at 1.4 Å, ZnP at 2.7 Å", "Si ends, before relaxing and in one cell of its face, in Si, Si at 1.4 Å, Si at 2.7 Å", "the far face of Si, away from the interface, is capped with hydrogen, which the count of atoms includes"], "other_endings": [], "bonding": "shortest distance across 2.30 Å (Si–P, the film's atom first); contacts within 1.17 times their covalent radii and 0.7 Å of both atoms' shortest: Si–P 3.9 per nm² at 2.30–2.40 Å, Si–Zn 5.5 per nm² at 2.31–2.63 Å", "structure": {"cell_A": [[5.037, 10.073, 0.0], [-10.073, 5.037, 0.0], [0.0, 0.0, 56.0]], "symbols": "Zn P P P P Zn Zn P P P P Zn Zn P P P P Zn Zn P P P P Zn Zn P P P P Zn Zn P P P P Zn Zn P P P P Zn Zn P P P P Zn Zn P P P P Zn Zn P P P P Zn Zn P P P P Zn Zn P P P P Zn Zn P P P P Zn Zn P P P P Zn Zn P P P P Zn Zn P P P P Zn Zn P P P P Zn Zn P P P P Zn Zn P P P P Zn Zn P P P P Zn Si Si Si Si Si Si Si Si Si Si Si Si Si Si Si Si Si H H Si Si Si Si Si Si Si Si Si Si Si Si Si Si Si Si Si H H Si Si Si Si Si Si Si Si Si Si Si Si Si Si Si Si Si H H Si Si Si Si Si Si Si Si Si Si Si Si Si Si Si Si Si H H Si Si Si Si Si Si Si Si Si Si Si Si Si Si Si Si Si H H Si Si Si Si Si Si Si Si Si Si Si Si Si Si Si Si Si H H Si Si Si Si Si Si Si Si Si Si Si Si Si Si Si Si Si H H Si Si Si Si Si Si Si Si Si Si Si Si Si Si Si Si Si H H Si Si Si Si Si Si Si Si Si Si Si Si Si Si Si Si Si H H", "substrate_atoms": 120, "positions_from_the_learned_potential_A": [[-3.0, 9.44, 7.58], [-1.41, 6.05, 7.17], [-2.4, 7.43, 8.52], [-5.0, 5.07, 8.57], [-4.07, 6.63, 9.76], [-0.7, 8.3, 9.91], [-3.29, 5.72, 11.76], [-1.61, 9.07, 11.92], [-0.04, 9.98, 13.11], [-2.48, 7.46, 13.15], [-0.91, 6.56, 14.34], [-4.26, 8.24, 14.49], [-1.84, 5.81, 16.35], [-3.52, 9.16, 16.51], [-2.61, 7.6, 17.7], [-0.1, 10.03, 17.74], [-0.98, 8.47, 18.96], [-4.34, 6.79, 19.08], [-1.62, 9.29, 21.09], [-3.34, 6.06, 21.06], [-4.93, 5.05, 22.13], [-2.43, 7.51, 22.47], [-4.02, 8.6, 23.58], [-1.05, 6.15, 24.02], [-8.04, 4.4, 7.58], [-1.41, 11.08, 7.17], [-2.4, 12.47, 8.52], [-5.0, 10.11, 8.57], [-4.07, 11.66, 9.76], [-5.73, 3.27, 9.91], [-3.29, 10.75, 11.76], [-6.64, 4.04, 11.92], [-5.08, 4.94, 13.11], [-2.48, 12.5, 13.15], [-0.91, 11.59, 14.34], [-4.26, 13.27, 14.49], [-1.84, 10.85, 16.35], [-3.52, 14.2, 16.51], [-2.61, 12.63, 17.7], [-5.13, 5.0, 17.74], [-6.04, 3.42, 18.92], [-4.33, 11.8, 19.09], [-6.81, 4.32, 20.93], [-3.34, 11.07, 21.08], [-4.9, 10.13, 22.23], [-2.66, 12.75, 22.36], [-4.4, 13.59, 23.47], [-1.31, 11.72, 23.96], [2.03, 4.4, 7.58], [-6.44, 6.05, 7.17], [-7.44, 7.43, 8.52], [-10.04, 5.07, 8.57], [-9.1, 6.63, 9.76], [-5.73, 8.3, 9.91], [-8.33, 5.72, 11.76], [-6.64, 9.07, 11.92], [-5.08, 9.98, 13.11], [-7.51, 7.46, 13.15], [-5.95, 6.56, 14.34], [0.77, 3.2, 14.49], [-6.87, 5.81, 16.35], [1.52, 4.12, 16.51], [-7.65, 7.6, 17.7], [-5.13, 10.03, 17.74], [-6.03, 8.46, 18.94], [0.7, 1.74, 19.07], [-6.77, 9.36, 20.98], [-8.49, 5.97, 21.07], [-0.1, 0.08, 22.16], [-7.5, 7.52, 22.32], [0.99, 3.26, 23.55], [-5.66, 6.75, 23.59], [2.03, 9.44, 7.58], [-6.44, 11.08, 7.17], [2.63, 7.43, 8.52], [0.03, 5.07, 8.57], [0.97, 6.63, 9.76], [-5.73, 13.34, 9.91], [1.74, 5.72, 11.76], [3.43, 9.07, 11.92], [-5.08, 15.01, 13.11], [2.56, 7.46, 13.15], [-5.95, 11.59, 14.34], [0.77, 8.24, 14.49], [-6.87, 10.85, 16.35], [1.52, 9.16, 16.51], [2.42, 7.6, 17.7], [4.94, 10.03, 17.74], [4.05, 8.45, 18.92], [0.68, 6.76, 19.09], [3.13, 9.42, 20.83], [1.56, 6.0, 21.13], [0.12, 4.98, 22.37], [2.42, 7.71, 22.26], [1.38, 8.99, 23.69], [-5.97, 11.79, 23.51], [-3.0, 4.4, 7.58], [-1.41, 1.01, 7.17], [-2.4, 2.39, 8.52], [0.03, 10.11, 8.57], [0.97, 11.66, 9.76], [-0.7, 3.27, 9.91], [1.74, 10.75, 11.76], [-1.61, 4.04, 11.92], [-0.04, 4.94, 13.11], [-2.48, 2.42, 13.15], [-0.91, 1.52, 14.34], [-4.26, 3.2, 14.49], [3.2, 10.85, 16.35], [-3.52, 4.12, 16.51], [-2.61, 2.56, 17.7], [-0.1, 5.0, 17.74], [-0.97, 3.42, 18.91], [0.65, 11.82, 19.06], [-1.67, 4.35, 20.91], [1.46, 11.08, 21.08], [-0.0, 10.25, 22.5], [-2.62, 2.65, 22.15], [-4.05, 3.57, 23.47], [-0.99, 1.74, 23.58], [-4.91, 6.47, 47.44], [-3.78, 8.0, 46.12], [-2.1, 7.15, 44.74], [-2.97, 5.49, 43.36], [-4.65, 6.33, 41.98], [-3.81, 8.01, 40.6], [-2.13, 7.17, 39.21], [-2.97, 5.49, 37.83], [-4.65, 6.33, 36.44], [-3.81, 8.01, 35.06], [-2.13, 7.17, 33.67], [-2.97, 5.49, 32.29], [-4.65, 6.33, 30.9], [-3.81, 8.0, 29.51], [-2.17, 7.21, 28.04], [-3.12, 5.46, 26.81], [-5.12, 5.66, 25.6], [-6.23, 7.13, 47.63], [-4.45, 6.23, 48.83], [-8.27, 8.15, 47.44], [-7.14, 9.68, 46.12], [-5.46, 8.83, 44.74], [-6.33, 7.17, 43.36], [-8.0, 8.01, 41.98], [-7.16, 9.69, 40.6], [-5.48, 8.85, 39.21], [-6.32, 7.17, 37.83], [-8.0, 8.01, 36.44], [-7.16, 9.69, 35.06], [-5.48, 8.85, 33.67], [-6.32, 7.17, 32.29], [-8.0, 8.01, 30.9], [-7.16, 9.69, 29.5], [-5.47, 8.79, 28.1], [-6.52, 7.17, 26.72], [-7.91, 8.76, 25.53], [0.49, 3.77, 47.63], [-7.81, 7.91, 48.83], [-1.56, 4.79, 47.44], [-0.42, 6.32, 46.12], [1.25, 5.48, 44.74], [0.39, 3.81, 43.36], [-1.29, 4.65, 41.98], [-0.45, 6.33, 40.6], [1.23, 5.49, 39.21], [0.39, 3.81, 37.83], [-1.29, 4.65, 36.44], [-0.45, 6.33, 35.06], [1.23, 5.49, 33.67], [0.39, 3.81, 32.29], [-1.29, 4.65, 30.9], [-0.54, 6.38, 29.54], [1.17, 5.58, 28.25], [0.29, 3.95, 26.88], [-1.6, 4.27, 25.51], [-2.87, 5.45, 47.63], [-1.09, 4.55, 48.83], [-1.56, 13.18, 47.44], [-5.46, 4.64, 46.12], [-3.78, 3.8, 44.74], [0.39, 12.2, 43.36], [-1.29, 13.04, 41.98], [-5.48, 4.65, 40.6], [-3.81, 3.81, 39.21], [0.39, 12.2, 37.83], [-1.29, 13.04, 36.44], [-5.48, 4.65, 35.06], [-3.81, 3.81, 33.67], [0.39, 12.2, 32.29], [-1.29, 13.04, 30.9], [-5.51, 4.67, 29.55], [-3.78, 3.8, 28.28], [0.61, 12.23, 26.77], [-5.97, 3.41, 25.59], [-2.87, 13.85, 47.63], [-1.09, 12.94, 48.83], [-4.91, 14.86, 47.44], [-8.81, 6.32, 46.12], [-7.14, 5.48, 44.74], [-2.97, 13.88, 43.36], [-4.65, 14.72, 41.98], [-8.84, 6.33, 40.6], [-7.16, 5.49, 39.21], [-2.97, 13.88, 37.83], [-4.65, 14.72, 36.44], [-8.84, 6.33, 35.06], [-7.16, 5.49, 33.67], [-2.97, 13.88, 32.29], [-4.65, 14.72, 30.9], [-8.85, 6.33, 29.59], [-7.23, 5.5, 28.19], [-2.87, 13.83, 26.83], [-9.11, 5.0, 25.3], [3.84, 10.49, 47.63], [-4.45, 14.62, 48.83], [1.8, 11.5, 47.44], [-2.1, 2.96, 46.12], [-0.42, 2.12, 44.74], [3.75, 10.52, 43.36], [2.07, 11.36, 41.98], [-2.13, 2.97, 40.6], [-0.45, 2.13, 39.21], [3.75, 10.52, 37.83], [2.07, 11.36, 36.44], [-2.13, 2.97, 35.06], [-0.45, 2.13, 33.67], [3.75, 10.52, 32.29], [2.07, 11.36, 30.9], [-2.06, 2.94, 29.54], [-0.36, 2.11, 28.14], [4.02, 10.5, 26.64], [-2.41, 1.98, 25.56], [0.49, 12.17, 47.63], [2.26, 11.26, 48.83], [-3.24, 9.83, 47.44], [-2.1, 11.36, 46.12], [-0.42, 10.51, 44.74], [-1.29, 8.85, 43.36], [-2.97, 9.69, 41.98], [-2.13, 11.36, 40.6], [-0.45, 10.52, 39.21], [-1.29, 8.85, 37.83], [-2.97, 9.69, 36.44], [-2.13, 11.36, 35.06], [-0.45, 10.52, 33.67], [-1.29, 8.85, 32.29], [-2.97, 9.69, 30.9], [-2.1, 11.35, 29.47], [-0.41, 10.51, 28.02], [-1.31, 8.87, 26.57], [-2.86, 9.97, 25.15], [-4.55, 10.49, 47.63], [-2.77, 9.59, 48.83], [-6.59, 11.5, 47.44], [-5.46, 13.04, 46.12], [-3.78, 12.19, 44.74], [-4.65, 10.52, 43.36], [-6.32, 11.36, 41.98], [-5.48, 13.04, 40.6], [-3.81, 12.2, 39.21], [-4.65, 10.52, 37.83], [-6.32, 11.36, 36.44], [-5.48, 13.04, 35.06], [-3.81, 12.2, 33.67], [-4.65, 10.52, 32.29], [-6.32, 11.36, 30.9], [-5.49, 13.04, 29.48], [-3.83, 12.13, 28.1], [-4.65, 10.45, 26.66], [-6.65, 10.82, 25.5], [2.16, 7.13, 47.63], [-6.13, 11.26, 48.83], [0.12, 8.15, 47.44], [1.26, 9.68, 46.12], [2.93, 8.83, 44.74], [2.07, 7.17, 43.36], [0.39, 8.01, 41.98], [1.23, 9.69, 40.6], [2.91, 8.85, 39.21], [2.07, 7.17, 37.83], [0.39, 8.01, 36.44], [1.23, 9.69, 35.06], [2.91, 8.85, 33.67], [2.07, 7.17, 32.29], [0.39, 8.01, 30.9], [1.26, 9.68, 29.46], [2.95, 8.88, 28.01], [1.99, 7.14, 26.74], [0.26, 7.72, 25.25], [-1.19, 8.81, 47.63], [0.58, 7.91, 48.83]], "relaxed_positions_A": [[-3.0, 9.44, 7.58], [-1.41, 6.05, 7.17], [-2.4, 7.43, 8.52], [-5.0, 5.07, 8.57], [-4.07, 6.63, 9.76], [-0.7, 8.3, 9.91], [-3.29, 5.72, 11.76], [-1.61, 9.07, 11.92], [-0.04, 9.98, 13.11], [-2.48, 7.46, 13.15], [-0.91, 6.56, 14.34], [-4.26, 8.24, 14.49], [-1.84, 5.81, 16.35], [-3.52, 9.16, 16.51], [-2.61, 7.6, 17.7], [-0.1, 10.03, 17.74], [-0.99, 8.47, 18.96], [-4.31, 6.76, 19.09], [-1.63, 9.33, 21.06], [-3.27, 6.01, 21.06], [-4.95, 5.1, 22.05], [-2.4, 7.53, 22.44], [-4.0, 8.61, 23.52], [-1.03, 6.21, 23.97], [-8.04, 4.4, 7.58], [-1.41, 11.08, 7.17], [-2.4, 12.47, 8.52], [-5.0, 10.11, 8.57], [-4.07, 11.66, 9.76], [-5.73, 3.27, 9.91], [-3.29, 10.75, 11.76], [-6.64, 4.04, 11.92], [-5.08, 4.94, 13.11], [-2.48, 12.5, 13.15], [-0.91, 11.59, 14.34], [-4.26, 13.27, 14.49], [-1.84, 10.85, 16.35], [-3.52, 14.2, 16.51], [-2.61, 12.63, 17.7], [-5.13, 5.0, 17.74], [-6.04, 3.41, 18.92], [-4.35, 11.83, 19.1], [-6.82, 4.3, 20.9], [-3.33, 11.11, 21.08], [-4.9, 10.15, 22.2], [-2.63, 12.79, 22.41], [-4.43, 13.62, 23.38], [-1.53, 11.46, 24.01], [2.03, 4.4, 7.58], [-6.44, 6.05, 7.17], [-7.44, 7.43, 8.52], [-10.04, 5.07, 8.57], [-9.1, 6.63, 9.76], [-5.73, 8.3, 9.91], [-8.33, 5.72, 11.76], [-6.64, 9.07, 11.92], [-5.08, 9.98, 13.11], [-7.51, 7.46, 13.15], [-5.95, 6.56, 14.34], [0.77, 3.2, 14.49], [-6.87, 5.81, 16.35], [1.52, 4.12, 16.51], [-7.65, 7.6, 17.7], [-5.13, 10.03, 17.74], [-6.01, 8.45, 18.93], [0.69, 1.75, 19.05], [-6.74, 9.38, 20.93], [-8.45, 6.01, 21.03], [-0.1, 0.12, 22.05], [-7.44, 7.54, 22.28], [1.13, 3.39, 23.52], [-5.59, 6.8, 23.54], [2.03, 9.44, 7.58], [-6.44, 11.08, 7.17], [2.63, 7.43, 8.52], [0.03, 5.07, 8.57], [0.97, 6.63, 9.76], [-5.73, 13.34, 9.91], [1.74, 5.72, 11.76], [3.43, 9.07, 11.92], [-5.08, 15.01, 13.11], [2.56, 7.46, 13.15], [-5.95, 11.59, 14.34], [0.77, 8.24, 14.49], [-6.87, 10.85, 16.35], [1.52, 9.16, 16.51], [2.42, 7.6, 17.7], [4.94, 10.03, 17.74], [4.01, 8.49, 18.94], [0.67, 6.77, 19.08], [3.06, 9.49, 20.84], [1.6, 6.02, 21.08], [0.19, 5.02, 22.37], [2.39, 7.74, 22.24], [1.37, 8.99, 23.72], [-5.97, 11.82, 23.47], [-3.0, 4.4, 7.58], [-1.41, 1.01, 7.17], [-2.4, 2.39, 8.52], [0.03, 10.11, 8.57], [0.97, 11.66, 9.76], [-0.7, 3.27, 9.91], [1.74, 10.75, 11.76], [-1.61, 4.04, 11.92], [-0.04, 4.94, 13.11], [-2.48, 2.42, 13.15], [-0.91, 1.52, 14.34], [-4.26, 3.2, 14.49], [3.2, 10.85, 16.35], [-3.52, 4.12, 16.51], [-2.61, 2.56, 17.7], [-0.1, 5.0, 17.74], [-1.0, 3.41, 18.96], [0.68, 11.83, 19.12], [-1.64, 4.21, 21.12], [1.44, 11.21, 21.29], [-0.04, 10.22, 22.57], [-2.69, 2.56, 22.72], [-4.14, 3.95, 23.71], [-0.46, 1.7, 23.77], [-4.94, 6.49, 47.4], [-3.8, 8.02, 46.08], [-2.13, 7.17, 44.7], [-2.99, 5.51, 43.32], [-4.67, 6.35, 41.94], [-3.83, 8.03, 40.55], [-2.15, 7.19, 39.17], [-2.99, 5.51, 37.78], [-4.67, 6.35, 36.4], [-3.83, 8.03, 35.01], [-2.15, 7.19, 33.63], [-2.99, 5.51, 32.24], [-4.67, 6.35, 30.86], [-3.82, 8.01, 29.5], [-2.16, 7.23, 28.06], [-3.07, 5.49, 26.83], [-5.01, 5.85, 25.62], [-6.26, 7.15, 47.59], [-4.48, 6.25, 48.79], [-8.3, 8.17, 47.4], [-7.16, 9.7, 46.08], [-5.49, 8.85, 44.7], [-6.35, 7.19, 43.32], [-8.03, 8.03, 41.94], [-7.19, 9.71, 40.55], [-5.51, 8.87, 39.17], [-6.35, 7.19, 37.78], [-8.03, 8.03, 36.4], [-7.19, 9.71, 35.01], [-5.51, 8.87, 33.63], [-6.35, 7.19, 32.24], [-8.03, 8.03, 30.86], [-7.18, 9.71, 29.48], [-5.48, 8.85, 28.12], [-6.48, 7.25, 26.74], [-7.83, 8.82, 25.53], [0.46, 3.79, 47.59], [-7.84, 7.93, 48.79], [-1.58, 4.81, 47.4], [-0.45, 6.34, 46.08], [1.23, 5.5, 44.7], [0.36, 3.83, 43.32], [-1.31, 4.67, 41.94], [-0.47, 6.35, 40.55], [1.2, 5.51, 39.17], [0.36, 3.83, 37.78], [-1.31, 4.67, 36.4], [-0.47, 6.35, 35.01], [1.2, 5.51, 33.63], [0.36, 3.83, 32.24], [-1.31, 4.67, 30.86], [-0.55, 6.39, 29.53], [1.15, 5.58, 28.24], [0.32, 3.96, 26.84], [-1.54, 4.39, 25.48], [-2.9, 5.47, 47.59], [-1.12, 4.57, 48.79], [-1.58, 13.2, 47.4], [-5.48, 4.66, 46.08], [-3.81, 3.82, 44.7], [0.36, 12.22, 43.32], [-1.31, 13.06, 41.94], [-5.51, 4.67, 40.55], [-3.83, 3.83, 39.17], [0.36, 12.22, 37.78], [-1.31, 13.06, 36.4], [-5.51, 4.67, 35.01], [-3.83, 3.83, 33.63], [0.36, 12.22, 32.24], [-1.31, 13.06, 30.86], [-5.54, 4.68, 29.49], [-3.8, 3.81, 28.23], [0.56, 12.24, 26.68], [-5.79, 3.62, 25.42], [-2.9, 13.87, 47.59], [-1.12, 12.96, 48.79], [-4.94, 14.88, 47.4], [-8.84, 6.34, 46.08], [-7.17, 5.5, 44.7], [-2.99, 13.9, 43.32], [-4.67, 14.74, 41.94], [-8.87, 6.35, 40.55], [-7.19, 5.51, 39.17], [-2.99, 13.9, 37.78], [-4.67, 14.74, 36.4], [-8.87, 6.35, 35.01], [-7.19, 5.51, 33.63], [-2.99, 13.9, 32.24], [-4.67, 14.74, 30.86], [-8.88, 6.33, 29.52], [-7.23, 5.53, 28.12], [-2.85, 13.92, 26.63], [-9.26, 5.03, 25.2], [3.82, 10.51, 47.59], [-4.48, 14.64, 48.79], [1.77, 11.52, 47.4], [-2.13, 2.98, 46.08], [-0.45, 2.14, 44.7], [3.72, 10.54, 43.32], [2.04, 11.38, 41.94], [-2.15, 2.99, 40.55], [-0.47, 2.15, 39.17], [3.72, 10.54, 37.78], [2.04, 11.38, 36.4], [-2.15, 2.99, 35.01], [-0.47, 2.15, 33.63], [3.72, 10.54, 32.24], [2.04, 11.38, 30.86], [-2.08, 2.94, 29.49], [-0.4, 2.1, 28.04], [3.9, 10.45, 26.52], [-2.41, 2.13, 25.48], [0.46, 12.19, 47.59], [2.24, 11.28, 48.79], [-3.26, 9.85, 47.4], [-2.13, 11.38, 46.08], [-0.45, 10.53, 44.7], [-1.32, 8.87, 43.32], [-2.99, 9.71, 41.94], [-2.15, 11.38, 40.55], [-0.47, 10.54, 39.17], [-1.31, 8.87, 37.78], [-2.99, 9.71, 36.4], [-2.15, 11.38, 35.01], [-0.47, 10.54, 33.63], [-1.31, 8.87, 32.24], [-2.99, 9.71, 30.86], [-2.14, 11.39, 29.42], [-0.45, 10.54, 27.99], [-1.32, 8.86, 26.59], [-2.92, 9.89, 25.22], [-4.58, 10.51, 47.59], [-2.8, 9.61, 48.79], [-6.62, 11.52, 47.4], [-5.48, 13.06, 46.08], [-3.81, 12.21, 44.7], [-4.67, 10.54, 43.32], [-6.35, 11.38, 41.94], [-5.51, 13.06, 40.55], [-3.83, 12.22, 39.17], [-4.67, 10.54, 37.78], [-6.35, 11.38, 36.4], [-5.51, 13.06, 35.01], [-3.83, 12.22, 33.63], [-4.67, 10.54, 32.24], [-6.35, 11.38, 30.86], [-5.5, 13.08, 29.42], [-3.81, 12.24, 27.99], [-4.68, 10.5, 26.68], [-6.64, 10.89, 25.49], [2.14, 7.15, 47.59], [-6.16, 11.28, 48.79], [0.1, 8.17, 47.4], [1.23, 9.7, 46.08], [2.91, 8.85, 44.7], [2.04, 7.19, 43.32], [0.36, 8.03, 41.94], [1.2, 9.71, 40.55], [2.88, 8.87, 39.17], [2.04, 7.19, 37.78], [0.36, 8.03, 36.4], [1.2, 9.71, 35.01], [2.88, 8.87, 33.63], [2.04, 7.19, 32.24], [0.36, 8.03, 30.86], [1.21, 9.71, 29.43], [2.88, 8.89, 27.99], [1.97, 7.15, 26.74], [0.24, 7.72, 25.27], [-1.22, 8.83, 47.59], [0.56, 7.93, 48.79]], "largest_force_eV_per_A": 0.231}, "notes_on_the_results": {"warnings": ["Alone, the slab of Si has rearranged, moving an atom of Si by 1.4 Å, much as in the joined cell. Its bare levels are that slab's, and the work is measured against it."]}, "run_times": ["structure search with the learned potential PET-MAD and D3 (291 atoms): 620 s on 16 vCPUs (AMD EPYC).", "r²SCAN+rVV10 potentials and edges of a bulk crystal in our DFT code, 2 runs (2 to 24 atoms): 5 to 7 s each on 16 vCPUs (AMD EPYC, Intel Xeon).", "HSE06 band edges of a bulk crystal in our DFT code (24 atoms): 18 s on 60 vCPUs (AMD EPYC).", "HSE06 band edges of a bulk crystal in our DFT code (2 atoms): 6 s on 16 vCPUs (Intel Xeon).", "r²SCAN+rVV10 relaxation of a slab in our DFT code, 3 runs (120 to 291 atoms): 75 to 2,033 s each on 16 vCPUs (AMD EPYC).", "r²SCAN+rVV10 single point of a slab in our DFT code, 3 runs (120 to 291 atoms): 43 to 224 s each on 16 vCPUs (AMD EPYC, Intel Xeon)."]}